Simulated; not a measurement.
{"formula": "LaAgZn2", "space_group": "F-43m", "property": "Bader charges", "method": {"name": "r²SCAN, with Bader's analysis of the density", "program": "our DFT code", "known_error": "In our tests on over 100 crystals, our DFT code's and VASP's mean charges of an element differed by 0.01 e in the median, and by about 0.3 e at most, in perchlorates, where our DFT code's match a calculation with all the electrons."}, "notes": ["Sites are numbered by element in the order of the structure's list, and are given only where an element's atoms differ by 0.05 e or more.", "A Bader charge is not an oxidation state: in a salt it's usually smaller, and in an alloy it also counts how the atoms share the space.", "Our own script averages the atoms' charges, and gives any maximum of the density on a bond between two like atoms of a non-metal or metalloid to those atoms.", "Electrons between the atoms, as in an electride, count as an atom's unless the density has a maximum there."], "caution": "The crystal's structure or ground state is in some doubt; see the notes after the results.", "values": {"mean_charges_e": {"La": 1.34, "Ag": -0.7, "Zn": -0.32}, "charges_of_unlike_sites_e": {"Zn1": -0.19, "Zn2": -0.45}, "mean_basin_volumes_Å3": {"La": 21.6, "Ag": 23.0, "Zn": 19.8}}, "structure": {"cell": {"a": 6.959}, "sites": [["La", "4a", 0, 0, 0], ["Ag", "4c", 0.25, 0.25, 0.25], ["Zn", "4b", 0.5, 0.5, 0.5], ["Zn", "4d", 0.75, 0.75, 0.75]], "relaxed_in": "r²SCAN", "starting_structure": "a guess, made by putting other elements into a known structure and scaling its cell"}, "ground_state": {"method": "r²SCAN", "program": "our DFT code", "energy_above_hull_meV_per_atom": 124, "magnetic_order": "none"}, "notes_on_the_results": {"notes": ["The remaining notes are on the crystal's structure and ground state.", "Another structure of this formula, one built by analogy with a form of PrAgZn₂, in space group Pnma, lies 113 meV per atom below the crystal."]}, "run_times": {"this_property": ["Our DFT code, r²SCAN single point with Bader charges (4 atoms, 14×14×14 k-mesh): 10 s on 4 vCPUs (AMD EPYC)."]}}